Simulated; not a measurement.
{"formula": "Ta3MoZn8", "space_group": "P3m1", "property": "Bader charges", "method": {"name": "r²SCAN, with Bader's analysis of the density", "program": "our DFT code", "known_error": "In our tests on over 100 crystals, our DFT code's and VASP's mean charges of an element differed by 0.01 e in the median, and by about 0.3 e at most, in perchlorates, where our DFT code's match a calculation with all the electrons."}, "notes": ["Sites are numbered by element in the order of the structure's list, and are given only where an element's atoms differ by 0.05 e or more.", "A Bader charge is not an oxidation state: in a salt it's usually smaller, and in an alloy it also counts how the atoms share the space.", "Our own script averages the atoms' charges, and gives any maximum of the density on a bond between two like atoms of a non-metal or metalloid to those atoms.", "Electrons between the atoms, as in an electride, count as an atom's unless the density has a maximum there.", "The values leave out spin–orbit coupling."], "values": {"mean_charges_e": {"Ta": 0.71, "Mo": 0.05, "Zn": -0.27}, "charges_of_unlike_sites_e": {"Ta1": 0.78, "Ta2": 0.65, "Ta3": 0.7, "Zn1": -0.3, "Zn2": -0.22, "Zn3": -0.29, "Zn4": -0.26}, "mean_basin_volumes_Å3": {"Ta": 16.6, "Mo": 17.7, "Zn": 13.0}}, "structure": {"cell": {"a": 4.974, "c": 8.012}, "sites": [["Ta", "1a", 0, 0, 0], ["Ta", "1a", 0, 0, 0.3676], ["Ta", "1b", "1/3", "2/3", 0.5085], ["Mo", "1b", "1/3", "2/3", 0.8684], ["Zn", "1c", "2/3", "1/3", 0.4358], ["Zn", "1c", "2/3", "1/3", 0.9359], ["Zn", "3d", 0.4943, 0.5057, 0.1854], ["Zn", "3d", 0.8386, 0.1614, 0.6868]], "relaxed_in": "r²SCAN", "starting_structure": "a guess, made by putting other elements into another crystal's structure, and relaxing or resizing it with learned potentials"}, "ground_state": {"method": "r²SCAN", "program": "our DFT code", "energy_above_hull_meV_per_atom": 0, "magnetic_order": "none"}, "run_times": {"this_property": ["Our DFT code, r²SCAN single point with Bader charges (12 atoms, 600 k-points): 54 s on 4 vCPUs (AMD EPYC)."]}}